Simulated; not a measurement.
{"series": "Adsorption of the hydrogen halides on amorphous SiO₂ with 4.1 Si–CH₃ per nm²", "what_changes": "the halogen", "about": "These values are gathered from the members' own records, and the series may have further members that aren't given here. A pair of members is compared in the methods that have both. The methods disagree on it if two put it in opposite orders, each by more than any stated margin, and it's otherwise too close to tell if one is within that margin. Signs are counted likewise. A percentage is null where the mean size is within the margin. Agreement between methods doesn't show that they're right.", "quantities": [{"quantity": "adsorption energy, in eV", "methods_and_checks": ["Plane-wave PAW DFT, with one adsorbate in a periodic slab's cell. A learned potential proposed the poses, r²SCAN+rVV10 relaxed the best, and the other functionals took its lowest structure, which they relaxed again on metals and left as it was elsewhere, so another form may be lower in them. Each value is for the lowest structure found in which the adsorbate stays whole, counted from the clean slab and the free adsorbate, and is negative for binding. A member that reacted in every start, or in effect in its lowest structure, is missing. Reactions weren't searched for and no barrier was calculated, so a member with no remark on a lower product may be only metastable too. Members can also differ in their cell, as each one's coverage shows, and unlike surfaces in their slab's thickness and in how fully they're ended."], "members": [{"member": "HF", "note": "0.7 per nm²; hydrogen-bonded, reaching below the outermost atoms; its class is unchecked against measurements", "r²SCAN+rVV10": -0.48, "rev-vdW-DF2": -0.4, "RPBE-D3": -0.34, "HSE06-D3": -0.39, "ωB97M-V": -0.42}, {"member": "HCl", "note": "0.7 per nm²; hydrogen-bonded, reaching below the outermost atoms; its class is unchecked against measurements", "r²SCAN+rVV10": -0.37, "rev-vdW-DF2": -0.36, "RPBE-D3": -0.37, "HSE06-D3": -0.4, "ωB97M-V": -0.36}, {"member": "HBr", "note": "0.7 per nm²; hydrogen-bonded, reaching below the outermost atoms; its class is unchecked against measurements", "r²SCAN+rVV10": -0.37, "rev-vdW-DF2": -0.35, "RPBE-D3": -0.38, "HSE06-D3": -0.44, "ωB97M-V": -0.36}], "agreement": {"margin": 0.05, "all methods": {"on_each_member's_sign": {"agree": 3, "disagree": 0}, "on_each_pair's_order": {"agree": 0, "disagree": 0, "too_close_to_tell": 3}}, "rev-vdW-DF2 against r²SCAN+rVV10": {"on_each_member's_sign": {"agree": 3, "disagree": 0}, "on_each_pair's_order": {"agree": 0, "disagree": 0, "too_close_to_tell": 3}, "mean_difference": 0.0367, "mean_absolute_difference_as_percent_of_the_mean_size": 9.0, "mean_absolute_difference_in_changes_between_members_as_percent_of_their_mean_size": 63.6}, "RPBE-D3 against r²SCAN+rVV10": {"on_each_member's_sign": {"agree": 3, "disagree": 0}, "on_each_pair's_order": {"agree": 0, "disagree": 0, "too_close_to_tell": 3}, "mean_difference": 0.0433, "mean_absolute_difference_as_percent_of_the_mean_size": 12.3, "mean_absolute_difference_in_changes_between_members_as_percent_of_their_mean_size": 136.4}, "HSE06-D3 against r²SCAN+rVV10": {"on_each_member's_sign": {"agree": 3, "disagree": 0}, "on_each_pair's_order": {"agree": 0, "disagree": 0, "too_close_to_tell": 3}, "mean_difference": -0.00333, "mean_absolute_difference_as_percent_of_the_mean_size": 15.6, "mean_absolute_difference_in_changes_between_members_as_percent_of_their_mean_size": 145.5}, "ωB97M-V against r²SCAN+rVV10": {"on_each_member's_sign": {"agree": 3, "disagree": 0}, "on_each_pair's_order": {"agree": 2, "disagree": 0, "too_close_to_tell": 1}, "mean_difference": 0.0267, "mean_absolute_difference_as_percent_of_the_mean_size": 6.6, "mean_absolute_difference_in_changes_between_members_as_percent_of_their_mean_size": 45.5}}}]}